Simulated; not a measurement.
{"subject": "Diffusion of F as an interstitial along the Σ5 (310)[001] symmetric tilt boundary of NiSi2 (fluorite)", "series": ["Interstitials diffusing along the Σ5 (310)[001] symmetric tilt boundary of NiSi2 (fluorite), in which the moving element changes", "Diffusion of F as an interstitial along grain boundaries of NiSi2 (fluorite), in which the boundary changes"], "method": "Plane-wave PAW r²SCAN, at a cutoff of 570 eV, with no spin–orbit coupling, zero-point energy, tunnelling or entropy. The periodic cell has 168 sites and one defect, 10.1 Å from its images. Its size is fixed, as are the atoms at its second boundary, 12.3 Å away. The perfect crystal's cell has 96 sites, and meshes that are about as dense. A learned potential proposed the defect's forms and the hops between them, some of several atoms at once, within about 4.5 Å of the boundary. An optimiser of ours then relaxed on r²SCAN's forces the forms that might be lowest, and the forms and saddles of the lowest routes, aiming at 0.03 eV/Å, on 4 k-points and with a Gaussian smearing of 0.25 eV. Those runs had no spin. Hops in which atoms pass from site to site in a ring round the cell, or that take an antisite about half its width from the rest of the defect, were left out. Each relaxed hop was traced from end to end, in steps that move no atom by more than about 1 Å, so a short one may have no points but its ends and its top. No frequencies were calculated. Each energy is a single point on 28 k-points, with a search for lower electronic states, extrapolated from a smearing of 0.15 eV. There the program solves a few k-points and interpolates to the rest, and the search's trials take a coarser mesh. The other methods are such single points on r²SCAN's deciding structures, on 28 k-points, scaled to their own volume of NiSi2: PBEsol (510 eV, lengths × 1.0007) and RPBE (510 eV, lengths × 1.0174). Lengths, charges and moments are r²SCAN's. A route is a chain of hops that carries F on without end, at least partly along the named direction, and its migration barrier is its highest point over that defect's lowest form. Each migration barrier counts from the lowest state in its own cell, so where the boundary binds the mover it can have a higher one than the crystal and still carry more.", "known_errors": "In random cases without a gap, a second search, twice as hard and on another potential, changed the easiest direction's value by 0.03 eV on average (2% of the mean value), and by over 0.1 eV in 4 of 32, and the other direction's by 0.02 eV on average (1% of the mean value), and by over 0.1 eV in 3 of 32. In tests, mostly of metals' grain boundaries, a new search in a cell of about twice the area changed the easiest direction's value by 0.15 eV on average (8% of the mean value), and by over 0.1 eV in 7 of 12, and the other direction's by 0.13 eV on average (6% of the mean value), and by over 0.1 eV in 3 of 11. One ordered boundary or interface at 0 K isn't a real one, which is more disordered and has many routes. ", "lab_check": "Too few measurements could be compared to pass or fail our migration barriers in conducting compounds. The mean error of r²SCAN was 1.56 eV for 3 loosely measured activation energies of guests in films of TiN (205% of their size, with all of ours too high). Such measurements disagree widely, and a film may have open gaps between its grains.", "clean_boundary": {"method": "r²SCAN", "crystal": "fluorite", "sigma": 5, "disorientation_deg": 36.87, "energy_J_m2": 0.841, "excess_volume_A": 0.36, "roomiest_hole_radius_A": 2.58, "roomiest_hole_radius_in_the_bulk_A": 2.33, "repeat_in_coincidence_cells": 1, "found_by": "A search of 4,698 trials on interatomic potentials, ranked by the learned PET-MAD, varied the grains' slide, the boundary's number of atoms and its repeat, at the crystal's composition. r²SCAN relaxed the lowest candidates, and this is the lowest of those that ended soundly, or the simplest that ties with it."}, "in_the_perfect_crystal": [{"defect": "F as an interstitial", "searched": {"PET-MAD": {"starts": 23, "forms": 2, "paths": 15}, "r²SCAN": {"forms": 2, "paths": 3, "further_tops_looked_at": 4}}, "forms": [{"form": "A", "F": {"neighbours_A": {"Si": [2.35, 2.35, 2.35, 2.35, 2.35, 2.35, 2.35, 2.35], "Ni": [2.76, 2.76, 2.76, 2.76, 2.76, 2.76]}, "next_atom_beyond_those_A": 4.48, "Voronoi_volume_A3": 10.1, "Bader_charge_e": -0.89}, "over_the_lowest_form_eV": {"r²SCAN": 0.0}}, {"form": "B", "F": {"neighbours_A": {"Si": [1.77, 1.78], "Ni": [2.04]}, "next_atom_beyond_those_A": 2.53, "Voronoi_volume_A3": 12.3, "Bader_charge_e": -1.0}, "over_the_lowest_form_eV": {"r²SCAN": 0.82}}], "main_hops": [{"hop": 1, "between_forms": ["B", "B"], "atoms_that_move_A": [["F", 1.96], ["Si", 0.89]], "F_at_the_top": {"neighbours_A": {"Si": [1.74, 1.91], "Ni": [2.16]}, "next_atom_beyond_those_A": 2.5, "Voronoi_volume_A3": 11.3, "Bader_charge_e": -1.0}, "top_over_its_two_ends_eV": {"r²SCAN": [0.15, 0.15]}, "top_over_the_lowest_form_eV": {"r²SCAN": 0.98}}], "lowest_route_in_any_direction": {"hops_in_a_repeat": 2, "repeat_A": 3.8, "highest_hop": 1, "migration_barrier_eV": {"r²SCAN": 0.98, "PBEsol": 1.16, "RPBE": 0.91}}}], "at_the_boundary": [{"defect": "F as an interstitial", "searched": {"PET-MAD": {"starts": 158, "forms": 76, "paths": 415}, "r²SCAN": {"forms": 16, "paths": 22, "further_tops_looked_at": 20}}, "forms": [{"form": "A", "F": {"height_A": 0.97, "neighbours_A": {"Si": [1.69]}, "next_atom_beyond_those_A": 2.62, "Voronoi_volume_A3": 14.0, "Bader_charge_e": -0.92}, "over_the_lowest_form_eV": {"r²SCAN": 0.0}}, {"form": "B", "F": {"height_A": 0.48, "neighbours_A": {"Si": [1.7]}, "next_atom_beyond_those_A": 2.57, "Voronoi_volume_A3": 13.7, "Bader_charge_e": -0.92}, "atoms_between_sites": ["F", "Si"], "host_atoms_well_off_their_sites": 1, "over_the_lowest_form_eV": {"r²SCAN": 0.88}}, {"form": "C", "F": {"height_A": 0.11, "neighbours_A": {"Si": [1.66]}, "next_atom_beyond_those_A": 2.45, "Voronoi_volume_A3": 16.2, "Bader_charge_e": -0.93}, "atoms_between_sites": ["F", "Ni", "Si"], "host_atoms_well_off_their_sites": 2, "over_the_lowest_form_eV": {"r²SCAN": 0.94}}, {"form": "D", "F": {"height_A": 0.24, "neighbours_A": {"Si": [1.74, 1.86]}, "next_atom_beyond_those_A": 2.76, "Voronoi_volume_A3": 15.1, "Bader_charge_e": -0.98}, "atoms_between_sites": ["F", "Ni", "Si", "Si", "Si"], "host_atoms_well_off_their_sites": 4, "over_the_lowest_form_eV": {"r²SCAN": 1.05}}, {"form": "E", "F": {"height_A": 0.03, "neighbours_A": {"Si": [1.74]}, "next_atom_beyond_those_A": 2.18, "Voronoi_volume_A3": 12.4, "Bader_charge_e": -0.95}, "over_the_lowest_form_eV": {"r²SCAN": 1.12}}, {"form": "F", "F": {"height_A": 0.18, "neighbours_A": {"Si": [1.64]}, "next_atom_beyond_those_A": 2.11, "Voronoi_volume_A3": 15.2, "Bader_charge_e": -0.92}, "atoms_between_sites": ["F", "Ni", "Si"], "host_atoms_well_off_their_sites": 2, "over_the_lowest_form_eV": {"r²SCAN": 1.44}}, {"form": "G", "F": {"height_A": 0.69, "neighbours_A": {"Si": [1.77, 1.81]}, "next_atom_beyond_those_A": 2.65, "Voronoi_volume_A3": 15.5, "Bader_charge_e": -0.99}, "atoms_between_sites": ["F", "Si"], "host_atoms_well_off_their_sites": 1, "over_the_lowest_form_eV": {"r²SCAN": 1.6}}, {"form": "H", "F": {"height_A": 1.08, "neighbours_A": {"Si": [1.86, 1.92]}, "next_atom_beyond_those_A": 2.43, "Voronoi_volume_A3": 12.1, "Bader_charge_e": -0.96}, "over_the_lowest_form_eV": {"r²SCAN": 1.69}}, {"form": "I", "F": {"height_A": 0.25, "neighbours_A": {"Si": [1.66], "Ni": [2.05]}, "next_atom_beyond_those_A": 2.61, "Voronoi_volume_A3": 16.1, "Bader_charge_e": -0.92}, "atoms_between_sites": ["F", "Si"], "host_atoms_well_off_their_sites": 1, "over_the_lowest_form_eV": {"r²SCAN": 1.71}}, {"form": "J", "F": {"height_A": 2.37, "neighbours_A": {"Si": [1.8, 2.13]}, "next_atom_beyond_those_A": 2.38, "Voronoi_volume_A3": 10.9, "Bader_charge_e": -0.96}, "over_the_lowest_form_eV": {"r²SCAN": 1.89}}], "main_hops": [{"hop": 1, "between_forms": ["J", "E"], "atoms_that_move_A": [["F", 2.51]], "F_at_the_top": {"height_A": 2.15, "neighbours_A": {"Si": [1.89, 1.98]}, "next_atom_beyond_those_A": 2.33, "Voronoi_volume_A3": 11.1, "Bader_charge_e": -0.97}, "top_over_its_two_ends_eV": {"r²SCAN": [0.05, 0.81]}, "top_over_the_lowest_form_eV": {"r²SCAN": 1.94}}, {"hop": 2, "between_forms": ["H", "F"], "atoms_that_move_A": [["F", 1.73], ["Ni", 1.67]], "F_at_the_top": {"height_A": 0.98, "neighbours_A": {"Si": [2.26, 2.3, 2.39, 2.42, 2.47, 2.47, 2.5, 2.79], "Ni": [2.7, 2.81, 2.83]}, "next_atom_beyond_those_A": 2.95, "Voronoi_volume_A3": 11.6, "Bader_charge_e": -0.86}, "top_over_its_two_ends_eV": {"r²SCAN": [0.25, 0.5]}, "top_over_the_lowest_form_eV": {"r²SCAN": 1.94}}, {"hop": 3, "between_forms": ["A", "E"], "atoms_that_move_A": [["F", 3.44]], "F_at_the_top": {"height_A": 0.24, "neighbours_A": {"Si": [1.63]}, "next_atom_beyond_those_A": 2.19, "Voronoi_volume_A3": 15.6, "Bader_charge_e": -0.94}, "top_over_its_two_ends_eV": {"r²SCAN": [1.99, 0.86]}, "top_over_the_lowest_form_eV": {"r²SCAN": 1.99}}, {"hop": 4, "between_forms": ["H", "J"], "atoms_that_move_A": [["F", 2.45]], "F_at_the_top": {"height_A": 1.82, "neighbours_A": {"Si": [1.77, 1.79]}, "next_atom_beyond_those_A": 2.58, "Voronoi_volume_A3": 13.0, "Bader_charge_e": -1.01}, "top_over_its_two_ends_eV": {"r²SCAN": [0.32, 0.12]}, "top_over_the_lowest_form_eV": {"r²SCAN": 2.01}}], "lowest_route_along_[001]": {"hops_in_a_repeat": 6, "repeat_A": {"[001]": 5.39, "[1-30]": 8.52}, "highest_hop": 4, "migration_barrier_eV": {"r²SCAN": 2.01, "PBEsol": 1.82, "RPBE": 1.79}}, "lowest_route_along_[1-30]": {"hops_in_a_repeat": 6, "repeat_A": {"[001]": 5.39, "[1-30]": 8.52}, "highest_hop": 4, "migration_barrier_eV": {"r²SCAN": 2.01, "PBEsol": 1.93, "RPBE": 1.79}}}], "result": {"in the perfect crystal": {"migration_barrier_eV": {"r²SCAN": 0.98, "PBEsol": 1.16, "RPBE": 0.91}}, "along [001]": {"migration_barrier_eV": {"r²SCAN": 2.01, "PBEsol": 1.82, "RPBE": 1.79}}, "along [1-30]": {"migration_barrier_eV": {"r²SCAN": 2.01, "PBEsol": 1.93, "RPBE": 1.79}}, "segregation_energy_eV_negative_if_bound": {"r²SCAN": -2.4, "PBEsol": -2.07, "RPBE": -2.13}, "easiest_top_over_the_lowest_state_in_the_perfect_crystal_eV": {"r²SCAN": -0.39, "PBEsol": -0.26, "RPBE": -0.34}, "easiest_direction_less_the_perfect_crystal_eV": {"r²SCAN": 1.03, "PBEsol": 0.66, "RPBE": 0.88}, "agreement": "The methods agree on the sign. In r²SCAN, PBEsol and RPBE the migration barrier is higher along the boundary. They span 0.37 eV, or 36% of the largest.", "with_the_segregation_energy_counted": {"about": "That difference plus the segregation energy is the change in the activation energy of the flux that this defect carries, while it's dilute and in equilibrium with the perfect crystal. A strongly bound one soon fills its sites, and then gains less. Another defect may carry more.", "easiest_direction_less_the_perfect_crystal_eV": {"r²SCAN": -1.36, "PBEsol": -1.41, "RPBE": -1.25}, "agreement": "The methods agree on the sign. In r²SCAN, PBEsol and RPBE that flux has a lower activation energy along the boundary. They span 0.16 eV, or 11% of the largest."}, "log10_rates": {"about": "The common logarithm of (kT/h) exp(−E/kT), per second, with that migration barrier as E. The prefactor is assumed, and entropies and correlation are left out, so it may be off by a few powers of ten. It's for a defect that is already there.", "at_100_C": {"easiest direction": {"r²SCAN": -14.3, "PBEsol": -11.7, "RPBE": -11.3, "spread": 3.0}, "perfect crystal": {"r²SCAN": -0.3, "PBEsol": -2.8, "RPBE": 0.6, "spread": 3.4}}, "at_400_C": {"easiest direction": {"r²SCAN": -1.9, "PBEsol": -0.5, "RPBE": -0.3, "spread": 1.6}, "perfect crystal": {"r²SCAN": 5.8, "PBEsol": 4.5, "RPBE": 6.3, "spread": 1.8}}}}, "structures": {"of": "F as an interstitial, at the boundary, relaxed in r²SCAN", "cell_A": [[5.3861, 8.5162, 0.0], [-5.3861, 8.5162, 0.0], [0.0, 0.0, 24.5604]], "boundary_at_z_A": 12.28, "symbols": "Ni Si Si Ni Ni Si Si Si Si Ni Si Ni Si Ni Si Si Ni Ni Si Si Si Si Ni Si Ni Si Si Si Si Si Ni Ni Si Si Ni Si Si Si Si Ni Si Si Ni Ni Si Si Si Si Ni Si Si Ni Ni Si Si Ni Si Si Si Si Ni Si Ni Si Ni Si Si Ni Si Si Si Si Ni Ni Si Si Ni Si Si Si Si Ni Si Si Ni Ni Si Si Si Si Ni Si Si Ni Ni Si Si Si Si Si Si Ni Ni Si Si Ni Si Si Si Si Ni Si Si Ni Ni Si Si Si Si Ni Si Si Ni Ni Si Si Ni Si Si Si Si Ni Si Ni Si Ni Si Si Ni Si Si Si Si Ni Ni Si Si Ni Si Si Si Si Ni Si Si Ni Ni Si Si Si Si Ni Si Si Ni Ni Si Si F", "lowest_form_A": [[2.83, 5.17, 0.98], [1.49, 0.48, 1.1], [3.96, 0.62, 1.16], [0.07, 2.16, 1.95], [5.24, 6.17, 22.59], [1.39, 1.93, 22.72], [4.0, 2.03, 22.74], [3.91, 4.52, 23.6], [1.41, 4.79, 23.68], [2.83, 0.36, 23.68], [4.14, 7.03, 24.36], [1.24, 7.05, 24.38], [0.13, 2.95, 24.47], [2.83, 13.69, 0.98], [1.49, 9.0, 1.1], [3.96, 9.14, 1.16], [0.07, 10.68, 1.95], [5.24, 14.68, 22.59], [1.39, 10.44, 22.72], [4.0, 10.54, 22.74], [3.91, 13.04, 23.6], [1.41, 13.3, 23.68], [2.83, 8.87, 23.68], [4.14, 15.54, 24.36], [1.24, 15.56, 24.38], [0.13, 11.46, 24.47], [1.44, 6.65, 2.03], [4.08, 6.67, 2.14], [4.1, 4.0, 2.63], [1.47, 4.0, 2.64], [2.78, 8.32, 3.02], [0.09, 5.73, 3.65], [1.42, 1.51, 3.69], [4.14, 1.51, 3.72], [2.78, 3.22, 4.5], [1.41, 7.43, 4.59], [4.15, 7.45, 4.63], [1.44, 4.89, 5.32], [4.11, 4.89, 5.32], [0.1, 0.64, 5.44], [4.12, 2.34, 6.21], [1.46, 2.34, 6.22], [2.76, 6.58, 6.27], [0.09, 4.04, 6.99], [4.12, 8.29, 7.11], [1.43, 8.29, 7.12], [4.12, 5.71, 7.93], [1.41, 5.72, 7.93], [2.82, 1.46, 7.93], [1.46, 3.19, 8.69], [4.14, 3.19, 8.73], [0.05, 7.41, 8.78], [2.78, 4.85, 9.59], [1.43, 0.6, 9.6], [4.09, 0.63, 9.82], [0.16, 2.38, 10.29], [4.02, 6.62, 10.45], [1.4, 6.55, 10.47], [1.47, 4.01, 11.33], [3.99, 3.72, 11.43], [2.62, 8.25, 11.36], [1.22, 1.51, 12.09], [4.22, 1.44, 12.14], [5.28, 5.57, 12.2], [2.55, 3.27, 13.27], [4.08, 8.18, 13.34], [1.68, 7.48, 13.35], [5.38, 6.35, 14.25], [3.97, 1.85, 14.33], [1.29, 1.83, 14.45], [1.26, 4.46, 14.96], [3.95, 4.49, 14.95], [2.61, 0.2, 15.32], [5.33, 2.78, 15.94], [3.99, 6.99, 15.96], [1.24, 7.0, 15.97], [2.61, 5.3, 16.78], [4.0, 1.09, 16.87], [1.24, 1.06, 16.92], [3.97, 3.63, 17.6], [1.27, 3.62, 17.61], [5.28, 7.88, 17.72], [1.28, 6.19, 18.48], [3.93, 6.18, 18.49], [2.63, 1.95, 18.55], [5.3, 4.49, 19.28], [1.26, 0.24, 19.39], [3.97, 0.24, 19.39], [1.27, 2.83, 20.2], [3.98, 2.82, 20.2], [2.58, 7.07, 20.21], [3.94, 5.36, 20.97], [1.25, 5.35, 21.0], [5.35, 1.12, 21.06], [2.61, 3.7, 21.84], [3.97, 7.94, 21.88], [1.31, 7.91, 22.08], [1.44, 15.17, 2.03], [4.09, 15.18, 2.14], [4.1, 12.52, 2.63], [1.47, 12.52, 2.63], [2.78, 16.84, 3.02], [0.08, 14.25, 3.65], [1.42, 10.03, 3.69], [4.14, 10.03, 3.72], [2.78, 11.74, 4.5], [1.41, 15.95, 4.58], [4.15, 15.96, 4.62], [1.44, 13.41, 5.32], [4.12, 13.41, 5.32], [0.1, 9.15, 5.43], [4.12, 10.86, 6.2], [1.45, 10.86, 6.2], [2.77, 15.1, 6.26], [0.08, 12.56, 7.0], [4.13, 16.8, 7.11], [1.43, 16.81, 7.12], [4.13, 14.22, 7.91], [1.4, 14.23, 7.91], [2.8, 9.98, 7.9], [1.44, 11.69, 8.68], [4.14, 11.71, 8.7], [0.05, 15.93, 8.77], [2.77, 13.36, 9.55], [1.42, 9.13, 9.58], [4.1, 9.17, 9.76], [0.15, 10.89, 10.32], [3.98, 15.14, 10.44], [1.39, 15.03, 10.46], [1.49, 12.51, 11.32], [3.98, 12.3, 11.36], [2.56, 16.7, 11.41], [1.3, 10.02, 12.08], [4.16, 10.09, 12.09], [5.24, 14.12, 12.18], [2.6, 11.9, 13.26], [3.9, 16.53, 13.39], [1.45, 16.42, 13.46], [5.25, 14.84, 14.25], [3.96, 10.42, 14.32], [1.32, 10.38, 14.4], [1.32, 13.02, 14.92], [3.91, 13.03, 14.95], [2.62, 8.67, 15.22], [5.29, 11.28, 15.97], [3.96, 15.52, 15.98], [1.27, 15.52, 16.02], [2.62, 13.8, 16.81], [3.96, 9.57, 16.85], [1.27, 9.56, 16.86], [3.95, 12.14, 17.62], [1.28, 12.14, 17.62], [5.3, 16.4, 17.7], [1.28, 14.7, 18.5], [3.94, 14.7, 18.49], [2.62, 10.45, 18.54], [5.31, 13.0, 19.28], [1.26, 8.75, 19.39], [3.96, 8.76, 19.4], [1.27, 11.34, 20.19], [3.98, 11.33, 20.19], [2.59, 15.59, 20.2], [3.95, 13.87, 20.97], [1.25, 13.87, 20.99], [5.35, 9.64, 21.05], [2.61, 12.22, 21.83], [3.97, 16.46, 21.88], [1.31, 16.42, 22.08], [2.56, 6.05, 13.25]], "top_of_the_easiest_route_A": [[2.83, 5.17, 0.98], [1.49, 0.48, 1.1], [3.96, 0.62, 1.16], [0.07, 2.16, 1.95], [5.24, 6.17, 22.59], [1.39, 1.93, 22.72], [4.0, 2.03, 22.74], [3.91, 4.52, 23.6], [1.41, 4.79, 23.68], [2.83, 0.36, 23.68], [4.14, 7.03, 24.36], [1.24, 7.05, 24.38], [0.13, 2.95, 24.47], [2.83, 13.69, 0.98], [1.49, 9.0, 1.1], [3.96, 9.14, 1.16], [0.07, 10.68, 1.95], [5.24, 14.68, 22.59], [1.39, 10.44, 22.72], [4.0, 10.54, 22.74], [3.91, 13.04, 23.6], [1.41, 13.3, 23.68], [2.83, 8.87, 23.68], [4.14, 15.54, 24.36], [1.24, 15.56, 24.38], [0.13, 11.46, 24.47], [1.44, 6.64, 2.02], [4.1, 6.65, 2.14], [4.1, 3.98, 2.63], [1.48, 3.99, 2.63], [2.79, 8.3, 3.02], [0.09, 5.7, 3.63], [1.42, 1.48, 3.68], [4.15, 1.48, 3.71], [2.78, 3.18, 4.49], [1.42, 7.39, 4.57], [4.15, 7.41, 4.62], [1.43, 4.85, 5.3], [4.12, 4.84, 5.32], [0.11, 0.59, 5.43], [4.12, 2.28, 6.19], [1.48, 2.28, 6.21], [2.76, 6.52, 6.25], [0.09, 3.98, 6.98], [4.13, 8.22, 7.09], [1.43, 8.23, 7.1], [4.13, 5.63, 7.87], [1.42, 5.64, 7.9], [2.84, 1.38, 7.92], [1.47, 3.11, 8.66], [4.2, 3.08, 8.74], [0.06, 7.34, 8.77], [2.82, 4.75, 9.53], [1.42, 0.52, 9.56], [4.09, 0.57, 9.82], [0.18, 2.32, 10.29], [4.1, 6.47, 10.38], [1.45, 6.45, 10.42], [1.48, 3.98, 11.29], [3.98, 3.69, 11.38], [2.77, 8.04, 11.3], [1.35, 1.48, 12.02], [3.75, 1.51, 12.0], [5.28, 5.48, 12.21], [2.51, 3.4, 13.29], [3.98, 8.02, 13.37], [1.57, 7.84, 13.33], [5.31, 6.3, 14.24], [3.71, 1.91, 14.38], [1.19, 1.84, 14.38], [1.28, 4.56, 14.92], [3.91, 4.51, 14.95], [2.53, 0.21, 15.29], [5.31, 2.93, 16.05], [3.99, 7.01, 15.99], [1.26, 7.07, 15.96], [2.59, 5.34, 16.79], [3.97, 1.15, 16.84], [1.23, 1.1, 16.92], [3.94, 3.7, 17.66], [1.28, 3.66, 17.61], [5.29, 7.9, 17.74], [1.26, 6.24, 18.48], [3.92, 6.22, 18.5], [2.62, 1.97, 18.55], [5.3, 4.54, 19.32], [1.27, 0.26, 19.39], [3.97, 0.27, 19.38], [1.26, 2.84, 20.19], [3.99, 2.84, 20.2], [2.56, 7.1, 20.21], [3.93, 5.38, 20.98], [1.25, 5.36, 20.99], [5.34, 1.14, 21.05], [2.61, 3.7, 21.84], [3.97, 7.95, 21.88], [1.3, 7.92, 22.09], [1.44, 15.16, 2.03], [4.1, 15.17, 2.13], [4.1, 12.5, 2.62], [1.48, 12.5, 2.63], [2.78, 16.82, 3.02], [0.09, 14.22, 3.65], [1.42, 10.0, 3.68], [4.15, 10.0, 3.71], [2.78, 11.7, 4.49], [1.42, 15.91, 4.58], [4.16, 15.93, 4.61], [1.44, 13.36, 5.32], [4.13, 13.36, 5.3], [0.11, 9.11, 5.42], [4.12, 10.8, 6.2], [1.47, 10.8, 6.2], [2.79, 15.03, 6.24], [0.1, 12.48, 6.99], [4.15, 16.74, 7.09], [1.46, 16.74, 7.08], [4.13, 14.16, 7.9], [1.43, 14.15, 7.88], [2.81, 9.9, 7.91], [1.44, 11.6, 8.7], [4.15, 11.63, 8.7], [0.08, 15.85, 8.71], [2.77, 13.27, 9.54], [1.45, 9.01, 9.61], [4.14, 9.08, 9.72], [0.21, 10.76, 10.41], [3.98, 15.06, 10.41], [1.35, 14.91, 10.41], [1.5, 12.46, 11.33], [4.02, 12.26, 11.35], [2.49, 16.56, 11.35], [1.71, 9.99, 12.0], [4.11, 10.0, 12.03], [5.29, 14.12, 12.16], [2.68, 11.9, 13.28], [3.73, 16.44, 13.32], [1.34, 16.38, 13.42], [5.33, 14.92, 14.19], [4.05, 10.36, 14.28], [1.52, 10.49, 14.53], [1.31, 13.04, 14.93], [3.96, 13.08, 14.92], [2.68, 8.73, 15.28], [5.3, 11.35, 15.96], [3.97, 15.58, 15.93], [1.22, 15.53, 16.01], [2.63, 13.86, 16.78], [4.0, 9.63, 16.88], [1.25, 9.64, 16.88], [3.94, 12.18, 17.61], [1.29, 12.21, 17.67], [5.29, 16.45, 17.68], [1.28, 14.73, 18.5], [3.95, 14.75, 18.48], [2.62, 10.49, 18.54], [5.3, 13.03, 19.27], [1.26, 8.78, 19.38], [3.95, 8.78, 19.4], [1.26, 11.37, 20.2], [3.99, 11.35, 20.2], [2.6, 15.61, 20.2], [3.95, 13.89, 20.97], [1.26, 13.89, 21.01], [5.34, 9.65, 21.05], [2.62, 12.22, 21.84], [3.98, 16.47, 21.88], [1.31, 16.43, 22.08], [-0.03, 9.76, 14.1]]}, "run_times": ["search for forms and paths on the learned potential PET-MAD (169 atoms): 10,916 s on 16 vCPUs (AMD EPYC).", "r²SCAN relaxations of forms, paths and saddles in the DFT code, 27 runs (169 atoms): 12 to 125 s each on one H100.", "force constants on the learned potential PET-MAD, from which DFT's optimiser starts, 24 runs (169 atoms): 47 to 251 s each on 8 vCPUs (AMD EPYC, Intel Xeon).", "search for forms and paths on the learned potential PET-MAD, 25 runs (97 to 169 atoms): 3 to 1,278 s each on 8 vCPUs (AMD EPYC, Intel Xeon).", "r²SCAN relaxations of forms, paths and saddles in the DFT code, 11 runs (97 to 169 atoms): 71 to 8,013 s each on 8 vCPUs (AMD EPYC 9755, Intel Xeon).", "r²SCAN single point, with a search for lower electronic states, in the DFT code, 18 runs (169 atoms): 38 to 56 s each on one H100.", "PBEsol stresses of the perfect crystal, for its lattice, in the DFT code (3 atoms): 6 s on 16 vCPUs (AMD EPYC).", "PBEsol single point, with a search for lower electronic states, in the DFT code, 5 runs (168 to 169 atoms): 27 to 48 s each on one H100.", "RPBE stresses of the perfect crystal, for its lattice, in the DFT code (3 atoms): 6 s on 16 vCPUs (AMD EPYC).", "RPBE single point, with a search for lower electronic states, in the DFT code, 5 runs (168 to 169 atoms): 25 to 42 s each on one H100.", "r²SCAN single point, with a search for lower electronic states, in the DFT code (168 atoms): 896 s on 16 vCPUs (Intel Xeon).", "r²SCAN single point, with a search for lower electronic states, in the DFT code, 4 runs (96 to 97 atoms): 545 to 783 s each on 8 vCPUs (AMD EPYC 9755, Intel Xeon).", "PBEsol single point, with a search for lower electronic states, in the DFT code, 3 runs (96 to 97 atoms): 253 to 388 s each on 8 vCPUs (AMD EPYC, AMD EPYC 9755, Intel Xeon).", "RPBE single point, with a search for lower electronic states, in the DFT code, 3 runs (96 to 97 atoms): 268 to 414 s each on 8 vCPUs (AMD EPYC, Intel Xeon)."]}